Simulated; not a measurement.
{"formula": "CsRaSiO3(OH)", "space_group": "P2_1", "property": "Bader charges", "method": {"name": "r²SCAN, with Bader's analysis of the density", "program": "our DFT code", "known_error": "In our tests on over 100 crystals, our DFT code's and VASP's mean charges of an element differed by 0.01 e in the median, and by about 0.3 e at most, in perchlorates, where our DFT code's match a calculation with all the electrons."}, "notes": ["Sites are numbered by element in the order of the structure's list, and are given only where an element's atoms differ by 0.05 e or more.", "A Bader charge is not an oxidation state: in a salt it's usually smaller, and in an alloy it also counts how the atoms share the space.", "Our own script averages the atoms' charges, and gives any maximum of the density on a bond between two like atoms of a non-metal or metalloid to those atoms.", "The values leave out spin–orbit coupling.", "The remaining notes are on the crystal's structure and ground state.", "Nearly all the compounds of Ra from which the hull is built are copies of like elements' compounds, so a missing competing phase is likelier than usual.", "The gap in r²SCAN is typically 20 to 30% too narrow, by our tests."], "caution": "The crystal's structure or ground state is in some doubt; see the notes after the results.", "structure": {"cell": {"a": 6.084, "b": 8.356, "c": 6.13, "beta": 117.49}, "sites": [["Cs", "2a", 0.2136, 0, 0.3522], ["Ra", "2a", 0.5022, 0.728, 0.0111], ["H", "2a", 0.0494, 0.7082, 0.468], ["Si", "2a", 0.1241, 0.4695, 0.319], ["O", "2a", 0.1734, 0.9741, 0.8564], ["O", "2a", 0.1939, 0.6479, 0.4793], ["O", "2a", 0.2007, 0.3329, 0.5317], ["O", "2a", 0.2832, 0.4647, 0.1679]], "relaxed_in": "r²SCAN", "starting_structure": "a guess, made by putting other elements into another crystal's structure, with its cell estimated from like compounds, by learned potentials and a fit to DFT's volumes"}, "values": {"mean_charges_e": {"Cs": 0.84, "Ra": 1.68, "H": 0.61, "Si": 3.28, "O": -1.6}, "charges_of_unlike_sites_e": {"O1": -1.64, "O2": -1.5, "O3": -1.62, "O4": -1.64}, "mean_basin_volumes_Å3": {"Cs": 32.4, "Ra": 29.9, "H": 1.7, "Si": 3.0, "O": 17.8}}, "ground_state": {"method": "r²SCAN", "program": "our DFT code", "energy_above_hull_meV_per_atom": 47, "magnetic_order": "none"}, "notes_on_the_results": {"notes": ["The remaining notes are on the crystal's structure and ground state.", "The crystal's relaxation moved far from the starting structure."]}, "run_times": {"this_property": ["Our DFT code, r²SCAN single point with Bader charges (16 atoms, 144 k-points): 26 s on 16 vCPUs (Intel Xeon)."]}}